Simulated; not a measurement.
{"formula": "SrV2O6", "space_group": "C222", "property": "elastic stiffness", "method": {"name": "r²SCAN, from the stresses under small strains with the atoms relaxed, at 0 K", "program": "dft", "known_error": "In our tests of r²SCAN on semiconductors and insulators without moments, the bulk modulus was typically 6% from the measured one (167 crystals), and the shear modulus 4%, mostly too high (57)."}, "notes": ["The remaining notes are on the crystal's structure and ground state.", "In our tests on thirteen oxides of pentavalent V, the gap in r²SCAN was from 13% narrower than the measured one to 30% wider, and more often wider."], "caution": "Some of these results are doubtful; see the notes after them.", "structure": {"cell": {"a": 8.253, "b": 12.369, "c": 7.64}, "sites": [["Sr", "2a", 0, 0, 0], ["Sr", "4h", 0, 0.1708, 0.5], ["V", "4k", 0.25, 0.25, 0.9222], ["V", "8l", 0.184, 0.4298, 0.2598], ["O", "4j", 0, 0.5, 0.239], ["O", "8l", 0.0865, 0.2373, 0.8015], ["O", "8l", 0.1604, 0.0105, 0.7002], ["O", "8l", 0.1786, 0.3425, 0.4202], ["O", "8l", 0.2435, 0.3702, 0.0547]], "relaxed_in": "r²SCAN", "starting_structure": "a guess, made by putting other elements into another crystal's structure, and relaxing or resizing it with learned potentials"}, "values": {"bulk_modulus_GPa": null, "shear_modulus_GPa": null, "young_modulus_GPa": null, "poisson_ratio": null, "elastically_stable": null, "elastic_constants_GPa": null, "density_g_per_cm3": 3.65}, "ground_state": {"method": "r²SCAN", "program": "dft", "energy_above_hull_meV_per_atom": 1, "magnetic_order": "none"}, "notes_on_the_results": {"notes": ["A strain of about 1% moves atoms by up to 0.26 Å, too far for the stresses to be taken as linear in it, so there are no reliable elastic constants. The crystal is very soft along that motion, or unstable. Atoms of the site Sr1, counting that element's sites in the structure's order, move furthest, one of them roughly along b, under the strain ε₂ = +1%, ε₅ = −1.5% (x along a and y in the plane of a and b).", "A linear fit to the stresses all the same gives, in GPa, C₁₁ = 127, C₁₂ = 38.4, C₁₃ = 42.1, C₂₂ = 78.4, C₂₃ = 35.0, C₃₃ = 106, C₄₄ = 20.7, C₅₅ = 12.0, C₆₆ = 12.7 (atoms relaxed under strains of about 1%, x along a and y in the plane of a and b). Hill's mean of those gives a bulk modulus of 58.8 GPa and a shear modulus of 20.1 GPa. These numbers may be far off, and don't count as results."]}, "run_times": {"this_property": ["r²SCAN relaxation in a fixed cell for the elastic constants, 6 runs (27 atoms, 48 k-points): from 34 s (6 steps) to 58 s (8 steps) on 16 vCPUs (AMD EPYC), summing to 4.3 min."]}}